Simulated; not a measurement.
{"series": "Diffusion of O along the Σ11 (332)[1-10] symmetric tilt boundary of metals", "what_changes": "the host", "about": "These values are gathered from the members' own records, and the series may have further members that aren't given here. A pair of members is compared in the methods that have both. The methods disagree on it if two put it in opposite orders, each by more than any stated margin, and it's otherwise too close to tell if one is within that margin. Signs are counted likewise. A percentage is null where the mean size is within the margin. Agreement between methods doesn't show that they're right.", "quantities": [{"quantity": "activation energy in the easiest direction, in eV", "methods_and_checks": ["r²SCAN forms and saddles in the DFT code, from a learned potential's search, with the other methods as single points on those structures, scaled to their own lattices. They're at 0 K, with one defect in a small periodic cell. Each activation energy counts from the lowest state in its own cell, so a boundary that binds the mover can have a higher one than the crystal and still carry more. H, B, C, N and O were made to travel only as interstitials. This sort missed its lab check, of activation energies in metals. Differences between guests in one metal were off by 0.41 eV, or 148% of their measured size. Differences between metals' self-diffusion were off by 0.50 eV, or 54% of their measured size. Most guests' measurements are of the triple product, which includes segregation, and were compared with the route's top over the guest in the perfect crystal. The median of three of our higher-energy boundaries stood for a polycrystal. Each was taken in its easiest direction, though a real polycrystal needs the harder ones too."], "members": [{"member": "Cu (fcc)", "r²SCAN": 0.28, "PBEsol": 0.29, "RPBE": 0.2}, {"member": "Mo (bcc)", "r²SCAN": 1.29, "PBEsol": 1.3, "RPBE": 1.19}, {"member": "Ta (bcc)", "r²SCAN": 1.6, "PBEsol": 1.65, "RPBE": 1.48}, {"member": "W (bcc)", "r²SCAN": 1.47, "PBEsol": 1.41, "RPBE": 1.31}], "agreement": {"margin": 0.05, "all methods": {"on_each_member's_sign": {"agree": 4, "disagree": 0}, "on_each_pair's_order": {"agree": 6, "disagree": 0}}, "PBEsol against r²SCAN": {"on_each_member's_sign": {"agree": 4, "disagree": 0}, "on_each_pair's_order": {"agree": 6, "disagree": 0}, "mean_difference": 0.0025, "mean_absolute_difference_as_percent_of_the_mean_size": 2.8, "mean_absolute_difference_in_changes_between_members_as_percent_of_their_mean_size": 8.0}, "RPBE against r²SCAN": {"on_each_member's_sign": {"agree": 4, "disagree": 0}, "on_each_pair's_order": {"agree": 6, "disagree": 0}, "mean_difference": -0.115, "mean_absolute_difference_as_percent_of_the_mean_size": 9.9, "mean_absolute_difference_in_changes_between_members_as_percent_of_their_mean_size": 6.3}}}, {"quantity": "segregation energy of the lowest state, in eV (negative where it's bound)", "methods_and_checks": ["r²SCAN forms and saddles in the DFT code, from a learned potential's search, with the other methods as single points on those structures, scaled to their own lattices. They're at 0 K, with one defect in a small periodic cell. Each activation energy counts from the lowest state in its own cell, so a boundary that binds the mover can have a higher one than the crystal and still carry more. H, B, C, N and O were made to travel only as interstitials. This sort missed its lab check, of activation energies in metals. Differences between guests in one metal were off by 0.41 eV, or 148% of their measured size. Differences between metals' self-diffusion were off by 0.50 eV, or 54% of their measured size. Most guests' measurements are of the triple product, which includes segregation, and were compared with the route's top over the guest in the perfect crystal. The median of three of our higher-energy boundaries stood for a polycrystal. Each was taken in its easiest direction, though a real polycrystal needs the harder ones too."], "members": [{"member": "Cu (fcc)", "r²SCAN": -1.0, "PBEsol": -1.06, "RPBE": -0.84}, {"member": "Mo (bcc)", "note": "For O as an interstitial, in the perfect crystal: its path is nearly flat, and in r²SCAN, PBEsol and RPBE the point that the search took for its top lies under its lowest form, so the energies count from that point, and the barrier is the size of their difference.", "r²SCAN": -2.6, "PBEsol": -2.57, "RPBE": -2.38}, {"member": "Ta (bcc)", "r²SCAN": -0.29, "PBEsol": -0.39, "RPBE": -0.4}, {"member": "W (bcc)", "r²SCAN": -3.42, "PBEsol": -3.3, "RPBE": -3.14}], "agreement": {"margin": 0.05, "all methods": {"on_each_member's_sign": {"agree": 4, "disagree": 0}, "on_each_pair's_order": {"agree": 6, "disagree": 0}}, "PBEsol against r²SCAN": {"on_each_member's_sign": {"agree": 4, "disagree": 0}, "on_each_pair's_order": {"agree": 6, "disagree": 0}, "mean_difference": -0.0025, "mean_absolute_difference_as_percent_of_the_mean_size": 4.2, "mean_absolute_difference_in_changes_between_members_as_percent_of_their_mean_size": 6.8}, "RPBE against r²SCAN": {"on_each_member's_sign": {"agree": 4, "disagree": 0}, "on_each_pair's_order": {"agree": 6, "disagree": 0}, "mean_difference": 0.138, "mean_absolute_difference_as_percent_of_the_mean_size": 10.5, "mean_absolute_difference_in_changes_between_members_as_percent_of_their_mean_size": 11.2}}}, {"quantity": "activation energy in the easiest direction less the perfect crystal's, in eV", "methods_and_checks": ["r²SCAN forms and saddles in the DFT code, from a learned potential's search, with the other methods as single points on those structures, scaled to their own lattices. They're at 0 K, with one defect in a small periodic cell. Each activation energy counts from the lowest state in its own cell, so a boundary that binds the mover can have a higher one than the crystal and still carry more. H, B, C, N and O were made to travel only as interstitials. This sort missed its lab check, of activation energies in metals. Differences between guests in one metal were off by 0.41 eV, or 148% of their measured size. Differences between metals' self-diffusion were off by 0.50 eV, or 54% of their measured size. Most guests' measurements are of the triple product, which includes segregation, and were compared with the route's top over the guest in the perfect crystal. The median of three of our higher-energy boundaries stood for a polycrystal. Each was taken in its easiest direction, though a real polycrystal needs the harder ones too."], "members": [{"member": "Cu (fcc)", "r²SCAN": -0.32, "PBEsol": -0.28, "RPBE": -0.27}, {"member": "Mo (bcc)", "note": "For O as an interstitial, in the perfect crystal: its path is nearly flat, and in r²SCAN, PBEsol and RPBE the point that the search took for its top lies under its lowest form, so the energies count from that point, and the barrier is the size of their difference.", "r²SCAN": 1.26, "PBEsol": 1.22, "RPBE": 1.08}, {"member": "Ta (bcc)", "r²SCAN": 0.53, "PBEsol": 0.61, "RPBE": 0.59}, {"member": "W (bcc)", "r²SCAN": 1.3, "PBEsol": 1.2, "RPBE": 1.1}], "agreement": {"margin": 0.05, "all methods": {"on_each_member's_sign": {"agree": 4, "disagree": 0}, "on_each_pair's_order": {"agree": 5, "disagree": 0, "too_close_to_tell": 1}}, "PBEsol against r²SCAN": {"on_each_member's_sign": {"agree": 4, "disagree": 0}, "on_each_pair's_order": {"agree": 5, "disagree": 0, "too_close_to_tell": 1}, "mean_difference": -0.005, "mean_absolute_difference_as_percent_of_the_mean_size": 7.6, "mean_absolute_difference_in_changes_between_members_as_percent_of_their_mean_size": 11.1}, "RPBE against r²SCAN": {"on_each_member's_sign": {"agree": 4, "disagree": 0}, "on_each_pair's_order": {"agree": 5, "disagree": 0, "too_close_to_tell": 1}, "mean_difference": -0.0675, "mean_absolute_difference_as_percent_of_the_mean_size": 14.4, "mean_absolute_difference_in_changes_between_members_as_percent_of_their_mean_size": 18.1}}}, {"quantity": "activation energy of that mover's dilute flux in the easiest direction less the perfect crystal's, in eV (with the segregation energy counted)", "methods_and_checks": ["r²SCAN forms and saddles in the DFT code, from a learned potential's search, with the other methods as single points on those structures, scaled to their own lattices. They're at 0 K, with one defect in a small periodic cell. Each activation energy counts from the lowest state in its own cell, so a boundary that binds the mover can have a higher one than the crystal and still carry more. H, B, C, N and O were made to travel only as interstitials. This sort missed its lab check, of activation energies in metals. Differences between guests in one metal were off by 0.41 eV, or 148% of their measured size. Differences between metals' self-diffusion were off by 0.50 eV, or 54% of their measured size. Most guests' measurements are of the triple product, which includes segregation, and were compared with the route's top over the guest in the perfect crystal. The median of three of our higher-energy boundaries stood for a polycrystal. Each was taken in its easiest direction, though a real polycrystal needs the harder ones too."], "members": [{"member": "Cu (fcc)", "r²SCAN": -1.31, "PBEsol": -1.34, "RPBE": -1.1}, {"member": "Mo (bcc)", "note": "For O as an interstitial, in the perfect crystal: its path is nearly flat, and in r²SCAN, PBEsol and RPBE the point that the search took for its top lies under its lowest form, so the energies count from that point, and the barrier is the size of their difference.", "r²SCAN": -1.34, "PBEsol": -1.34, "RPBE": -1.29}, {"member": "Ta (bcc)", "r²SCAN": 0.24, "PBEsol": 0.22, "RPBE": 0.19}, {"member": "W (bcc)", "r²SCAN": -2.12, "PBEsol": -2.1, "RPBE": -2.04}], "agreement": {"margin": 0.05, "all methods": {"on_each_member's_sign": {"agree": 4, "disagree": 0}, "on_each_pair's_order": {"agree": 5, "disagree": 0, "too_close_to_tell": 1}}, "PBEsol against r²SCAN": {"on_each_member's_sign": {"agree": 4, "disagree": 0}, "on_each_pair's_order": {"agree": 5, "disagree": 0, "too_close_to_tell": 1}, "mean_difference": -0.0075, "mean_absolute_difference_as_percent_of_the_mean_size": 1.4, "mean_absolute_difference_in_changes_between_members_as_percent_of_their_mean_size": 2.4}, "RPBE against r²SCAN": {"on_each_member's_sign": {"agree": 4, "disagree": 0}, "on_each_pair's_order": {"agree": 5, "disagree": 0, "too_close_to_tell": 1}, "mean_difference": 0.0725, "mean_absolute_difference_as_percent_of_the_mean_size": 7.8, "mean_absolute_difference_in_changes_between_members_as_percent_of_their_mean_size": 11.4}}}]}